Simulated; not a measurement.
{"formula": "MgHfPt", "space_group": "Pnma", "property": "orbital make-up of the electronic states", "method": {"name": "r²SCAN, with Löwdin's projections of the states", "program": "our DFT code", "known_error": "In our tests on 61 crystals, our DFT code and VASP agreed within 0.05 eV on a centre and 1 point on a share nine times in ten, but another choice of orbitals often changes a share by 10 to 60% of itself, and typically moves a centre by 0.1 eV, or by 0.3 for an early metal's d and 0.7 for a metal's p."}, "notes": ["Our DFT code projects the states on free atoms' orbitals, made orthogonal by Löwdin's method, and our own script averages over energy, so counts and shares are approximate.", "A shell's centre is the mean energy of the middle 80% of its filled states, over all its element's atoms, and its marks are the means around their 10% and 90% points. Its count includes its share of the bonds, so a formally empty shell has one too.", "Energies are from the Fermi level, and states are counted down to −12 eV, or −17 for Hf 5d. A shell may have gaps between its marks, so its centre is a mean and needn't be a level. Weight in a distant band can pull a mark far out, and the centre too.", "Densities of states are of both spins, and are converged to about 5%, except beside narrow peaks and in dips. Those at the Fermi level are averaged over about 0.1 eV, so beside a steep edge they take in its tail.", "The rest of the states lies in shells that aren't named, such as most elements' outer s, or in no orbital, as between the atoms. Most metals' empty p shells aren't projected on, so their neighbours' counts and shares take in part of that weight.", "These states are calculated without spin–orbit coupling, which would split Hf 5d and Pt 5d."], "values": {"filled_shells": {"Hf 5d": {"electrons_per_atom": 3.3, "centre_eV": -2.62, "lower_mark_eV": -5.0, "upper_mark_eV": -0.4}, "Pt 5d": {"electrons_per_atom": 8.9, "centre_eV": -4.06, "lower_mark_eV": -4.9, "upper_mark_eV": -3.0}}, "states_at_the_fermi_level_per_eV_per_atom": 0.44, "mean_states_per_eV_per_atom_in_ranges_from_the_fermi_level": {"−1.5 to 0 eV": 0.53, "−0.3 to 0 eV": 0.45, "0 to 0.3 eV": 0.5, "0 to 1.5 eV": 0.4}, "shares_at_the_fermi_level_percent": {"Hf 5d": 54, "Pt 5d": 11, "the rest": 35}, "states_at_the_fermi_level_per_eV_per_atom_of_its_element": {"Hf 5d": 0.72, "Pt 5d": 0.14}}, "structure": {"cell": {"a": 5.951, "b": 4.636, "c": 8.181}, "sites": [["Mg", "4c", 0.0163, 0.25, 0.2149], ["Hf", "4c", 0.1842, 0.25, 0.5818], ["Pt", "4c", 0.2415, 0.25, 0.9147]], "relaxed_in": "r²SCAN", "starting_structure": "a guess, made by putting other elements into another crystal's structure, and relaxing or resizing it with learned potentials"}, "ground_state": {"method": "r²SCAN", "program": "our DFT code", "energy_above_hull_meV_per_atom": 0, "magnetic_order": "none"}, "notes_on_the_results": {"notes": ["Within 1.5 eV of the Fermi level the density of states, per eV and atom and averaged over about 0.1 eV, is highest (0.78) at −0.75 eV. It stays above half of that from −1.08 to +0.47 eV. Within 1.5 eV of the Fermi level it is lowest (0.19) at the upper end of that range."]}, "run_times": {"this_property": ["Our DFT code, r²SCAN single point with density of states (12 atoms, 240 k-points, 1,232-point k-mesh for the density of states): 40 s on 16 vCPUs (AMD EPYC)."]}}